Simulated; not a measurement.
{"film": "amorphous In–Ga–Zn oxide (In:Ga:Zn = 1:4:1)", "defect": "an added O₂ molecule", "series": "O₂ molecules in amorphous In–Ga–Zn oxide (In:Ga:Zn = 1:4:1), from site to site", "method": "Plane-wave PAW DFT in our DFT code, at the one k-point (¼, ¼, ¼) and at the film's own fixed lattice. r²SCAN found the structures, with the middle of a smooth cutoff at 330 eV in the searches and then at 540 eV. HSE06, DD-PBE0 and HISS are single points at those structures, at 510 eV. DD-PBE0 has 1/ε∞ = 0.294 of exact exchange, by the film's calculated ε∞, and HISS is a double range-separated hybrid. An even number of electrons was relaxed without spin, and then tested for a lower magnetic state in r²SCAN, but not in the hybrids. \"HSE06, relaxed\" is no single point, but has each structure converged again in HSE06. At each charge DFT relaxed starting structures about the site. Where a first round of those gave a form of the wanted sort, with an even number of electrons, a learned potential proposed more. The lowest form of that sort was taken, which needn't be the lowest in the cell. Where hops were searched, it then settled, step by step, into any lower minimum that it reaches with its charge kept, either over less than 0.2 eV or, if that minimum is no hop away, by a way no higher than its lowest hop. The film wasn't annealed about it. The two added O stay bonded: as a molecule at 0, a superoxide at −1 and a peroxide at −2. Unlike other even forms, the molecule was relaxed with spin, as a triplet, and has to keep at least 1.4 of its spin of 2 on its own atoms. Two separate added O may lie lower, and so may the charge −4, as two oxide ions. The first starts lay within about 3.5 Å of the chosen O, and were followed wherever they relaxed to. No dispersion correction was added, which would lower a molecule's energy in the film. Its turning and rattling are treated as harmonic vibrations, which is crude in a wide void. A hop moves the defect by over 1.5 Å, or changes which anions are bonded to each other. It keeps its charge all the way, and in r²SCAN has a barrier back of at least 0.15 eV. Ways on which the charge leaves for a band weren't aimed at, and don't count. A hop may only cross the void that it's in, and leaving that can take several times as much, so the lowest doesn't show how mobile it is. It starts beside its cell's widest void, so the barriers to leaving that are probably higher than those between narrower places. Only the triplet's moves to other voids were aimed at, and at most sites only to those in which the molecule has at least 1.6 of its spin. That shuts out narrow voids, and any where it shares its spin with the film's O. A way counts if it keeps 1.4 at every minimum, though it may have less at a saddle. Splitting, or bonding to the film's O as a singlet, may be easier. A hop's barrier is r²SCAN's highest saddle over the start, with no zero-point energy or correction for images. Where it has several, those within 0.1 eV of that one were tested too, and some lower ones, as where its prefactor is large. Its rate adds the waiting time over any of them that lengthens the wait by a quarter or more in some method. An untested one may still be the slowest. A rate is along that one way, and counts no time in any minimum but the start. A hop's end may fall further. A single hop may be undone, so these aren't the activation energies of diffusion. Climbing-image nudged elastic bands (NEBs) ran towards the likeliest neighbouring minima. A saddle was sought at each hump, and any that converged was relaxed down both sides, until saddles, or NEBs with no hump, joined the two ends, or a few rounds had run. The lowest hops found are given, with each sort of end in turn. Rates are from harmonic transition-state theory with quantum modes and no thermal expansion, times Skodje and Truhlar's tunnelling factor for a parabolic barrier. A prefactor is one saddle's rate divided by exp(−barrier/kT), so it includes the zero-point energy, which the barrier leaves out. Every method's rate has r²SCAN's prefactor, in which any other mode within 15 cm⁻¹ of zero counts as 15. The modes are the whole cell's, at the lower cutoff. Structures and charges are r²SCAN's. A way that was still unjoined after a few rounds of NEBs was dropped, unless those put it under every joined hop, in which case more were run. In, Ga and Zn count as bonded to O, F or N within 2.65, 2.35 and 2.5 Å, and to Cl within 0.35 more. Two anions are bonded within 2.1 Å, or 2.3 with Cl. A metal's count of O leaves out an added O₂. Its bond to O is broken or made if it passes that length by 0.15 Å on both sides.", "film's_making": "The film is modelled by 8 cubic, periodic and stoichiometric cells of 174 atoms, with no surface and no hydrogen of their own. A learned potential cooled each from a melt, at 10 K/ps from 1,900 to 700 K, at no pressure. r²SCAN relaxed the cells to zero pressure, though a cube keeps a shear stress of about 1 GPa, and aged them: it put a vacancy (neutral, and +2) or a proton at each O, or a hydride beside each metal atom, relaxed, undid that and relaxed again, and kept any form that was over 0.04 eV lower with no O–O or metal–metal bond. A wider search can still find lower ones. A sputtered or ALD film isn't made so, and its structure may differ.", "known_errors": "At 14 sites of seven such defects in two compositions, r²SCAN's search was repeated with about twice the starts and paths. Two, of F and Cl in an O's place, found lower starts and hadn't ended. Of the others' 14 lowest barriers, eight stayed within 0.05 eV, and six fell, by 3 to 23%, so a lower hop is often missed. Converged again in cells four times as large, in r²SCAN at the lower cutoff, 13 barriers moved by 0.06 eV (root mean square; 4% of their mean), and one of them by about 20%. Another, which moves 26 atoms, didn't converge there. At the same structures, 94 r²SCAN barriers, none of them O₂'s, differed in VASP by 0.05 eV (root mean square; 4% of their mean), and the oxide ion's by 9%. Against the RPA at the same structures, 131 barriers of F, Cl, N₂ and the oxide ion differed by 8% in r²SCAN, 4% in HSE06, 5% in DD-PBE0 and 14% in HISS (root mean squares, over their mean of 1.3 eV). These defects' prefactors weren't tested, and nor was the harmonic approximation.", "lab_check": "We know of no measured barrier or rate that is surely this defect's, so these values are unchecked.", "cell": {"atoms": "In12 Ga48 Zn12 O102", "side_Å": 12.89, "film's_density_g/cm³": 5.53}, "site": "cell 7, site 104, an O that was chosen beside its cell's widest void", "charges": [{"charge": "0", "start": {"it_is": "a triplet O₂ molecule", "bonds": ["O–O at 1.212 Å"], "its_anions": [{"atom": "O", "its_metals_(and_how_many_O_each_has)": "none", "Bader_charge_e": -0.11, "spin": 0.84}, {"atom": "O", "its_metals_(and_how_many_O_each_has)": "none", "Bader_charge_e": -0.02, "spin": 0.94}]}, "other_charges'_lowest_forms,_with_electrons_at_the_conduction_edge": {"−1": {"away_Å": 10.2, "over_this_start,_with_that_move_but_no_barrier_eV": {"r²SCAN": -0.44, "HSE06": -0.71, "DD-PBE0": -1.18, "HISS": -1.14, "HSE06, relaxed": -0.74}}, "−2": {"away_Å": 8.9, "over_this_start,_with_that_move_but_no_barrier_eV": {"r²SCAN": -0.92, "HSE06": -1.43, "DD-PBE0": -2.4, "HISS": -2.3, "HSE06, relaxed": -1.47}}}, "search": "12 relaxations at neighbouring places, 11 NEBs and 7 saddles, some of which may be the same", "hops": [{"hop": "O₂ moves to another place", "its_move_Å": 4.95, "saddles_on_the_way": 1, "film's_change": {"furthest_move": "O by 5.79 Å", "move_over_0.5_Å": "3 O and 1 Zn", "bonds_broken": "1 Zn–O", "bonds_made": "1 Zn–O"}, "saddle": {"its_unstable_mode_moves_most": "O", "bonds": ["O–O at 1.232 Å"], "its_anions": [{"atom": "O", "its_metals_(and_how_many_O_each_has)": "none", "Bader_charge_e": -0.1, "spin": 0.87}, {"atom": "O", "its_metals_(and_how_many_O_each_has)": "In at 2.51 Å (5 O)", "Bader_charge_e": -0.14, "spin": 0.81}], "moving_O's_metals": "In at 2.51 Å (5 O)", "atoms_within_3.5_Å_of_the_moving_O_xyz": "O 0.00 0.00 0.00; O -0.71 0.97 -0.27; O 0.37 0.66 -2.35; O -2.01 -1.35 -0.62; O -0.70 0.68 2.30; Ga 1.03 1.25 1.91; In -1.90 -0.88 1.38; Zn -1.13 -0.55 -2.27; O 1.62 2.08 0.32; Ga 1.81 1.43 -1.42; O 2.12 -0.23 2.21; O 1.92 -2.53 0.49; Zn 1.30 -1.96 2.22; O -0.57 -2.57 1.94; O 1.56 -1.95 -2.22; Zn 2.94 -1.49 -0.82", "imaginary_wavenumber_cm⁻¹": 95}, "end": {"it_is": "a triplet O₂ molecule", "bonds": ["O–O at 1.219 Å"], "its_anions": [{"atom": "O", "its_metals_(and_how_many_O_each_has)": "Zn at 2.35 Å (5 O)", "Bader_charge_e": -0.17, "spin": 0.78}, {"atom": "O", "its_metals_(and_how_many_O_each_has)": "In at 2.63 Å (5 O)", "Bader_charge_e": -0.09, "spin": 0.84}]}, "end_over_the_start_eV": {"r²SCAN": 0.56, "HSE06": 0.73, "DD-PBE0": 0.74, "HISS": 0.76, "HSE06, relaxed": 0.69}, "barrier_eV": {"r²SCAN": 1.43, "HSE06": 1.57, "DD-PBE0": 1.6, "HISS": 1.68, "HSE06, relaxed": 1.54}, "barrier's_range_across_methods": {"eV": 0.25, "percent_of_their_mean": 16}, "zero-point_change_eV": -0.03, "rates": {"100 °C": {"prefactor_THz": 8.4, "log10_of_the_rate_per_second": {"r²SCAN": -6.4, "HSE06": -8.3, "DD-PBE0": -8.7, "HISS": -9.8, "HSE06, relaxed": -7.9}, "range_in_decades": 3.4}, "250 °C": {"prefactor_THz": 7.3, "log10_of_the_rate_per_second": {"r²SCAN": -0.9, "HSE06": -2.3, "DD-PBE0": -2.6, "HISS": -3.4, "HSE06, relaxed": -2.0}, "range_in_decades": 2.4}, "400 °C": {"prefactor_THz": 6.9, "log10_of_the_rate_per_second": {"r²SCAN": 2.1, "HSE06": 1.1, "DD-PBE0": 0.8, "HISS": 0.2, "HSE06, relaxed": 1.3}, "range_in_decades": 1.9}}}], "barriers_of_the_other_hops_that_were_found,_in_r²SCAN_at_the_lower_cutoff_eV": [2.55], "notes": ["r²SCAN's search found a way at about 1.11 eV on which its charge or spin doesn't stay in place, and which isn't counted.", "In r²SCAN, HSE06, DD-PBE0, HISS and relaxed HSE06, another charge's lowest form lies under the top of every hop that was found, so it may sooner change its charge in a film that has free electrons. Doing so in place may take more."]}], "note_on_the_runs": "A run of rough relaxations has up to four, with the time of all and the steps of the longest.", "run_times": ["rough r²SCAN relaxations of a search, in our DFT code, 3 runs (176 atoms): 833 to 2,409 s each on 8 vCPUs (AMD EPYC).", "rough r²SCAN bands, with their saddles and descents, in our DFT code, 11 runs (176 atoms): 390 to 5,006 s each on 8 vCPUs (AMD EPYC, AMD EPYC 9755, Intel Xeon).", "r²SCAN saddle search and single point, in our DFT code (176 atoms): 2,921 s on 16 vCPUs (Intel Xeon).", "single points in HSE06, DD-PBE0, HISS, with the search for lower states, in our DFT code, 2 runs (176 atoms): 241 to 340 s each on one H100.", "HSE06 saddle search and single point, in our DFT code (176 atoms): 101 s on one H100.", "r²SCAN relaxation and single point, in our DFT code (176 atoms): 1,968 s on 16 vCPUs (Intel Xeon).", "HSE06 relaxation and single point, in our DFT code (176 atoms): 101 s on one H100.", "the whole cell's rough r²SCAN force constants, by finite differences, in our DFT code, 2 runs (176 atoms): 304 to 330 s each on one H100."]}